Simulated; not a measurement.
{"film": "amorphous In–Ga oxide (In:Ga = 2:1)", "defect": "one F in place of an O", "series": "F atoms in place of O in amorphous In–Ga oxide (In:Ga = 2:1), from site to site", "method": "Plane-wave PAW DFT in our DFT code, at the one k-point (¼, ¼, ¼) and at the film's own fixed lattice. r²SCAN found the structures, with the middle of a smooth cutoff at 330 eV in the searches and then at 540 eV. HSE06, DD-PBE0 and HISS are single points at those structures, at 510 eV. DD-PBE0 has 1/ε∞ = 0.259 of exact exchange, by the film's calculated ε∞, and HISS is a double range-separated hybrid. An even number of electrons was relaxed without spin, and then tested for a lower magnetic state in r²SCAN, but not in the hybrids. \"HSE06, relaxed\" is no single point, but has each structure converged again in HSE06. At each charge DFT relaxed starting structures about the site. Where a first round of those gave a form of the wanted sort, with an even number of electrons, a learned potential proposed more. The lowest form of that sort was taken, which needn't be the lowest in the cell. Where hops were searched, it then settled, step by step, into any lower minimum that it reaches with its charge kept, either over less than 0.2 eV or, if that minimum is no hop away, by a way no higher than its lowest hop. The film wasn't annealed about it. At +1 it's the ion F⁻ at the chosen O's site, or within 2.5 Å of it. At −1, r²SCAN searched for a form that traps two further electrons on metals, of which one lies within 4.2 Å of that site or of the ion. Where there is none, or the level (+1/−1) lies over the conduction edge, it's a shallow donor as far as this search shows, and any such trap is at most metastable. Its starts had the ion at or beside its site, so that form and level are for an ion that has had no time to diffuse away. Parting into a neutral vacancy and a distant ion is often lower, and is estimated apart, where both were calculated. That adds the vacancy's formation energy to that of the added ion that is its cell's lowest in r²SCAN, with no interaction or barrier. Charge 0 wasn't searched, since all three traps of one electron that we tested gave it to the band in a larger cell. A hop moves the defect by over 1.5 Å, or changes which anions are bonded to each other. It keeps its charge all the way, and in r²SCAN has a barrier back of at least 0.15 eV. Ways on which the charge leaves for a band weren't aimed at, and don't count. A move of under 2.5 Å counts only if the ion both loses a metal and gains one. Changing places with an O was hardly searched. A hop may only cross the void that it's in, and leaving that can take several times as much, so the lowest doesn't show how mobile it is. Its hops were aimed at places between the film's atoms. Most leave its own site vacant, though an O may move in. Those by way of a second vacancy, which may be far lower, weren't searched. A hop's barrier is r²SCAN's highest saddle over the start, with no zero-point energy or correction for images. Where it has several, those within 0.1 eV of that one were tested too, and some lower ones, as where its prefactor is large. Its rate adds the waiting time over any of them that lengthens the wait by a quarter or more in some method. An untested one may still be the slowest. A rate is along that one way, and counts no time in any minimum but the start. A hop's end may fall further. A single hop may be undone, so these aren't the activation energies of diffusion. Climbing-image nudged elastic bands (NEBs) ran towards the likeliest neighbouring minima. A saddle was sought at each hump, and any that converged was relaxed down both sides, until saddles, or NEBs with no hump, joined the two ends, or a few rounds had run. The lowest hops found are given, with each sort of end in turn. Rates are from harmonic transition-state theory with quantum modes and no thermal expansion, times Skodje and Truhlar's tunnelling factor for a parabolic barrier. A prefactor is one saddle's rate divided by exp(−barrier/kT), so it includes the zero-point energy, which the barrier leaves out. Every method's rate has r²SCAN's prefactor, in which any other mode within 15 cm⁻¹ of zero counts as 15. The modes are the whole cell's, at the lower cutoff. Structures and charges are r²SCAN's. A way that was still unjoined after a few rounds of NEBs was dropped, unless those put it under every joined hop, in which case more were run. In, Ga and Zn count as bonded to O, F or N within 2.65, 2.35 and 2.5 Å, and to Cl within 0.35 more. Two anions are bonded within 2.1 Å, or 2.3 with Cl. A metal's count of O leaves out an added O₂. Its bond to O is broken or made if it passes that length by 0.15 Å on both sides.", "film's_making": "The film is modelled by 8 cubic, periodic and stoichiometric cells of 180 atoms, with no surface and no hydrogen of their own. A learned potential cooled each from a melt, at 10 K/ps from 1,900 to 700 K, at no pressure. r²SCAN relaxed the cells to zero pressure, though a cube keeps a shear stress of about 1 GPa, and aged them: it put a vacancy (neutral, and +2) or a proton at each O, or a hydride beside each metal atom, relaxed, undid that and relaxed again, and kept any form that was over 0.04 eV lower with no O–O or metal–metal bond. A wider search can still find lower ones. A sputtered or ALD film isn't made so, and its structure may differ.", "known_errors": "At 14 sites of seven such defects in two compositions, r²SCAN's search was repeated with about twice the starts and paths. Two, of F and Cl in an O's place, found lower starts and hadn't ended. Of the others' 14 lowest barriers, eight stayed within 0.05 eV, and six fell, by 3 to 23%, so a lower hop is often missed. Converged again in cells four times as large, in r²SCAN at the lower cutoff, 13 barriers moved by 0.06 eV (root mean square; 4% of their mean), and one of them by about 20%. Another, which moves 26 atoms, didn't converge there. At the same structures, 94 r²SCAN barriers, none of them O₂'s, differed in VASP by 0.05 eV (root mean square; 4% of their mean), and the oxide ion's by 9%. Against the RPA at the same structures, 131 barriers of F, Cl, N₂ and the oxide ion differed by 8% in r²SCAN, 4% in HSE06, 5% in DD-PBE0 and 14% in HISS (root mean squares, over their mean of 1.3 eV). These defects' prefactors weren't tested, and nor was the harmonic approximation.", "lab_check": "We know of no measured barrier or rate that is surely this defect's, so these values are unchecked.", "cell": {"atoms": "In48 Ga24 O108", "side_Å": 13.19, "film's_density_g/cm³": 6.44}, "site": "cell 4, site 85 (In2Ga2), an O that was chosen at random, apart from its cell's others", "charges": [{"charge": "+1", "start": {"it_is": "a fluoride ion", "its_anions": [{"atom": "F", "its_metals_(and_how_many_O_each_has)": "Ga at 2.02 Å (4 O), In at 2.14 Å (5 O), In at 2.19 Å (5 O)", "Bader_charge_e": -0.8}]}, "search": "18 relaxations at neighbouring places, 21 NEBs and 19 saddles, some of which may be the same", "hops": [{"hop": "F moves to another place", "its_move_Å": 3.06, "its_metals": {"kept": "Ga", "lost": "In2", "gained": "In"}, "from_its_site_at_the_start_and_the_end_Å": [0.1, 3.0], "an_O_ends_within_1_Å_of_where_it_was": false, "saddles_on_the_way": 1, "film's_change": {"furthest_move": "F by 3.06 Å", "move_over_0.5_Å": "1 F and 1 O", "bonds_broken": "1 In–O", "bonds_made": "2 In–O"}, "saddle": {"its_unstable_mode_moves_most": "F", "its_anions": [{"atom": "F", "its_metals_(and_how_many_O_each_has)": "Ga at 1.82 Å (4 O)", "Bader_charge_e": -0.77}], "atoms_within_3.5_Å_of_the_moving_F_xyz": "F 0.00 0.00 0.00; Ga -1.43 -0.42 1.04; O 1.11 1.73 -1.11; O 0.08 -1.53 1.90; O -1.81 -1.82 -0.14; O -2.32 1.18 0.55; In 0.24 -2.69 0.08; O 2.05 1.25 1.58; Ga -0.39 2.07 -2.10; O 2.80 -1.02 -0.50; Ga 1.34 2.67 0.47; O -1.84 0.97 -2.41; In 1.14 0.04 3.02; In -2.91 -0.79 -1.58; O 0.85 -2.78 -1.92", "imaginary_wavenumber_cm⁻¹": 121}, "end": {"it_is": "a fluoride ion", "its_anions": [{"atom": "F", "its_metals_(and_how_many_O_each_has)": "Ga at 1.98 Å (4 O), In at 2.23 Å (5 O)", "Bader_charge_e": -0.78}]}, "end_over_the_start_eV": {"r²SCAN": 2.29, "HSE06": 2.26, "DD-PBE0": 2.27, "HISS": 2.36, "HSE06, relaxed": 2.31}, "barrier_eV": {"r²SCAN": 2.47, "HSE06": 2.42, "DD-PBE0": 2.43, "HISS": 2.52, "HSE06, relaxed": 2.47}, "barrier's_range_across_methods": {"eV": 0.1, "percent_of_their_mean": 4}, "zero-point_change_eV": 0.01, "rates": {"100 °C": {"prefactor_THz": 7.7, "log10_of_the_rate_per_second": {"r²SCAN": -20.4, "HSE06": -19.8, "DD-PBE0": -20.0, "HISS": -21.1, "HSE06, relaxed": -20.5}, "range_in_decades": 1.3}, "250 °C": {"prefactor_THz": 8.6, "log10_of_the_rate_per_second": {"r²SCAN": -10.8, "HSE06": -10.4, "DD-PBE0": -10.5, "HISS": -11.3, "HSE06, relaxed": -10.9}, "range_in_decades": 0.9}, "400 °C": {"prefactor_THz": 8.9, "log10_of_the_rate_per_second": {"r²SCAN": -5.5, "HSE06": -5.2, "DD-PBE0": -5.3, "HISS": -5.9, "HSE06, relaxed": -5.5}, "range_in_decades": 0.7}}}], "barriers_of_the_other_hops_that_were_found,_in_r²SCAN_at_the_lower_cutoff_eV": [2.72, 3.17, 3.26, 3.59], "notes": ["r²SCAN's search also met a minimum 0.68 eV under the start, with the defect 2.7 Å away and 2 of the atoms moved by over 0.5 Å."]}], "note_on_the_runs": "A run of rough relaxations has up to four, with the time of all and the steps of the longest.", "run_times": ["rough r²SCAN relaxations of a search, in our DFT code, 5 runs (180 atoms): 464 to 952 s each on 4 vCPUs (AMD EPYC, Intel Xeon).", "rough r²SCAN bands, with their saddles and descents, in our DFT code, 21 runs (180 atoms): 945 to 4,774 s each on 4 vCPUs (AMD EPYC, Intel Xeon).", "r²SCAN saddle search and single point, in our DFT code (180 atoms): 569 s on 8 vCPUs (Intel Xeon).", "single points in HSE06, DD-PBE0, HISS, with the search for lower states, in our DFT code, 2 runs (180 atoms): 40 to 44 s each on one H100.", "HSE06 saddle search and single point, in our DFT code (180 atoms): 30 s on one H100.", "r²SCAN relaxation and single point, in our DFT code (180 atoms): 459 s on 8 vCPUs (Intel Xeon).", "HSE06 relaxation and single point, in our DFT code (180 atoms): 25 s on one H100.", "the whole cell's rough r²SCAN force constants, by finite differences, in our DFT code, 2 runs (180 atoms): 230 to 232 s each on one H100."]}